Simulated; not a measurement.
{"formula": "GdO(IO3)", "space_group": "Pca2_1", "property": "orbital make-up of the electronic states", "method": {"name": "r²SCAN+rVV10, with Löwdin's projections of the states", "program": "our DFT code", "known_error": "In our tests on 61 crystals, our DFT code and VASP agreed within 0.05 eV on a centre and 1 point on a share nine times in ten, but another choice of orbitals often changes a share by 10 to 60% of itself, and typically moves a centre by 0.1 eV, or by 0.3 for an early metal's d and 0.7 for a metal's p."}, "notes": ["Our DFT code projects the states on free atoms' orbitals, made orthogonal by Löwdin's method, and our own script averages over energy, so counts and shares are approximate.", "A shell's centre is the mean energy of the middle 80% of its filled states, over all its element's atoms, and its marks are the means around their 10% and 90% points. Its count includes its share of the bonds, so a formally empty shell has one too.", "What a shell has below the lowest energy that is counted, as in the 2s bands of N, O and F, is left out, so its count can be short.", "r²SCAN puts Gd's filled 4f states about 3 eV too high, and its empty ones too low.", "Energies are from the valence-band top, and states are counted down to −12 eV. A shell may have gaps between its marks, so its centre is a mean and needn't be a level. Weight in a distant band can pull a mark far out, and the centre too.", "The shares of the highest filled and the lowest empty state are means over any states that are degenerate with them. Those within 0.3 eV can differ, since a flatter band nearby can outweigh that state.", "The rest of the states lies in shells that aren't named, such as most elements' outer s, or in no orbital, as between the atoms. Most metals' empty p shells aren't projected on, so their neighbours' counts and shares take in part of that weight.", "The d shell of Gd is wide enough to take in part of the neighbours' states, so its weight in the filled states can be too high.", "These states are calculated without spin–orbit coupling, which would split Gd 4f and I 5p.", "The remaining notes are on the crystal's structure and ground state.", "The gap in r²SCAN+rVV10 is typically 20 to 30% too narrow, by our tests.", "r²SCAN+rVV10 can choose the wrong magnetic order, or give one to a crystal that really has none."], "values": {"filled_shells": {"Gd 5d": {"electrons_per_atom": 1.2, "centre_eV": -2.3, "lower_mark_eV": -4.7, "upper_mark_eV": -0.8}, "Gd 4f": {"electrons_per_atom": 7.1, "centre_eV": -2.08, "lower_mark_eV": -2.5, "upper_mark_eV": -1.3}, "I 5p": {"electrons_per_atom": 2.2, "centre_eV": -5.75, "lower_mark_eV": -7.3, "upper_mark_eV": -2.5}, "O 2p": {"electrons_per_atom": 4.9, "centre_eV": -2.56, "lower_mark_eV": -6.0, "upper_mark_eV": -0.8}}, "shares_within_0.3_eV_of_the_valence_band_top_percent": {"O 2p": 83, "Gd 4f": 9, "Gd 5d": 4, "I 5p": 1, "the rest": 3}, "shares_within_0.3_eV_of_the_conduction_band_bottom_percent": {"I 5p": 54, "O 2p": 24, "Gd 5d": 3, "the rest": 18}, "shares_of_the_highest_filled_state_percent": {"O 2p": 86, "Gd 4f": 7, "Gd 5d": 4, "the rest": 3}, "shares_of_the_lowest_empty_state_percent": {"I 5p": 54, "O 2p": 23, "Gd 5d": 3, "the rest": 20}}, "structure": {"cell": {"a": 5.605, "b": 10.886, "c": 5.583}, "sites": [["Gd", "4a", 0.01, 0.1035, 0], ["I", "4a", 0.0042, 0.3625, 0.4934], ["O", "4a", 0.1357, 0.2202, 0.382], ["O", "4a", 0.1442, 0.7183, 0.2445], ["O", "4a", 0.244, 0.9907, 0.7498], ["O", "4a", 0.2524, 0.4365, 0.1579]], "relaxed_in": "r²SCAN+rVV10", "starting_structure": "a guess, made by putting other elements into another crystal's structure, and relaxing or resizing it with learned potentials"}, "ground_state": {"method": "r²SCAN+rVV10", "program": "our DFT code", "energy_above_hull_meV_per_atom": 0, "magnetic_order": "antiferromagnetic"}, "run_times": {"this_property": ["Our DFT code, r²SCAN+rVV10 single point with density of states (24 atoms, 75 k-points, 500-point k-mesh for the density of states, spin-polarised): 7.3 min on 16 vCPUs (Intel Xeon)."]}}